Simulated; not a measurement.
{"capacitor": "A film of wurtzite Al₀.₆₇Sc₀.₃₃N (0001), 8 cation planes thick, at the polar bulk's lattice, between Ti(0001) electrodes", "method": "Plane-wave PAW r²SCAN+rVV10 and HSE06 in VASP, in a shorted, periodic stack, from interfaces that the learned potential PET-MAD proposed.", "no_result": "The electrons didn't reach self-consistency.", "run_times": ["search for an interface's structure with the learned potential PET-MAD, 2 runs (48 atoms): 191 to 202 s each on 32 vCPUs (AMD EPYC, Intel Xeon).", "first relaxation of a capacitor with the learned potential PET-MAD, 5 runs (60 to 72 atoms): 18 to 25 s each on 8 vCPUs (AMD EPYC, Intel Xeon).", "PBEsol single points of a capacitor, and of a crystal that repeats its film's middle, in Quantum ESPRESSO (72 atoms): 964 s on 32 vCPUs (AMD EPYC)."]}